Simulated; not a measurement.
{"material": "I4mm Pb₂ZrTiO₆(100) [perovskite (110)] on Cmc2₁ Sr₂Nb₂O₇(010)", "family": "junctions of semiconductors and insulators", "design": {"substrate": "Sr2Nb2O7", "film": "Pb2ZrTiO6", "fit": 1}, "method": "One abrupt interface between two stoichiometric slabs in vacuum, at 0 K, with the film strained to the substrate. Indices are on the axes of each space group's standard setting. Each crystal was relaxed beforehand in r²SCAN+rVV10 in VASP. The learned potential PET-MAD ranked its faces and endings, and with D3 chose the arrangement, and but for magnetic metals and some other magnets set the film's thinning and inner displacements and each slab's far face, which DFT holds as they are. r²SCAN+rVV10 in our DFT code (PAW, 480 eV, dipole correction) relaxed up to 6 Å on each side of the interface, and the same atoms of each slab alone, for up to three pairs of endings. The values are those of the pair with the highest work of separation less the cost of its two cuts, which is the potential's less what the bare slabs gain in DFT. That pair's bare film is then compared, by its shape, with a table, made once beforehand, of the substrates that this library's calculations relaxed for the same cut of its face. Here the most like of them lies clearly above the lowest in a cell that tiles this one, of those with no more paired anions. So the film is also started from that lowest slab, strained to fit, and relaxed and run in the same way as the search's. It ends 0.36 J/m² lower, so the work of separation, the film's bare levels and the dipole are that film's. The field that carries the film's band edges to the interface in the joined cell is still fitted with the search's own film. Band edges are those of the unstrained bulk crystals in HSE06, plus any spin–orbit shift, lined up by the atoms' potentials in each slab's middle, and followed to the interface along any field there. The spin–orbit shifts of Pb₂ZrTiO₆ are HSE06's own, on that build. They're how far the whole zone's edges move, against the mean potential, when the coupling is turned on. The spin–orbit shifts of Sr₂Nb₂O₇ are from r²SCAN in VASP. For Sr₂Nb₂O₇, VASP's first run ended with a residual of over 0.02 in its density, so the shifts are a second's, which left the kinetic energy's density unmixed.", "check_against_measurements": {"summary": "The valence offsets were compared with published measurements on 103 pairs, whatever face was measured, and the conduction offsets on 40, many of them derived from measured gaps. They were 0.91 and 0.93 eV off (root mean square). Half of the valence offsets were within 0.38 eV, but 19 missed by over 1 eV, and the worst by 3.9 eV. Sorted afterwards, those with a face that is said to be made neutral by a partly filled plane, or with a warning of a field, did no better than predicting no change, and those with a gap of over 6 eV were about 1.2 eV off. The work and the dipole are unchecked. About a fifth of the library was added after this comparison: most of its magnets, ordered alloys and semimetals, every crystal of over 24 atoms, and those with Pr, Nd or a noble gas.", "properties": {"valence offset": {"bar": "missed, with a mean error in a change of 0.92 eV, against a bar of 0.35 and 1.76 for predicting no change", "least_change_taken_as_resolved": "0.95 eV"}, "conduction offset": {"bar": "missed, with a mean error in a change of 0.70 eV, against a bar of 0.35 and 1.42 for predicting no change", "least_change_taken_as_resolved": "0.95 eV"}}}, "known_limit": "Our DFT code often warns that a k-mesh, which is shifted off Γ, lacks the crystal's symmetry. For 107 bulk crystals with that warning, the HSE06 gaps were within 0.1 eV of VASP's. Its effect on the slabs is untested.", "warnings": ["Pb₂ZrTiO₆ is a small ordered cell, which stands for a crystal whose mixed atoms are usually disordered. Its gap and band edges may differ from a random one's by a few tenths of an eV.", "Nothing tests how far the two crystals would react in time, or whether this interface could be grown. Other faces, endings or oxygen contents can give very different values."], "caution": "Some of these results are doubtful; see the notes after them.", "substrate": {"formula": "Sr2Nb2O7", "space_group": "Cmc2_1", "lattice_lengths_A": [3.961, 26.652, 5.713], "face": "(010)", "cells_in_the_ending": 1, "outer_planes_before_relaxing": "SrO, O at 0.4 Å, Nb at 1.4 Å, O at 1.7 Å", "on_the_relaxed_bare_face": "each element's outermost atom lies at a depth of 0.0 Å for O, 0.7 Å for Sr and 1.3 Å for Nb", "hse06_gap_eV": 4.16, "r2scan_rvv10_gap_without_spin_orbit_coupling_eV": 3.18, "spin_orbit_coupling_included": true, "bare_ionisation_energy_eV": 7.71, "bare_electron_affinity_eV": 3.55}, "film": {"formula": "Pb2ZrTiO6", "space_group": "I4mm", "lattice_lengths_A": [5.683, 5.683, 8.287], "face": "(100)", "cells_in_the_ending": 1, "outer_planes_before_relaxing": "O₂, Pb₂ZrTiO₂ at 1.5 Å, O₄ at 2.9 Å (the cut goes through a plane of O₄, and leaves it partly filled, with O₂)", "on_the_relaxed_bare_face": "each element's outermost atom lies at a depth of 0.0 Å for Pb, 0.2 Å for O, 1.7 Å for Zr and 2.1 Å for Ti", "note": "The lattice lengths are the unstrained crystal's, and the bare levels the strained film's.", "hse06_gap_eV": 3.11, "r2scan_rvv10_gap_without_spin_orbit_coupling_eV": 2.58, "spin_orbit_coupling_included": true, "bare_ionisation_energy_eV": 5.47, "bare_electron_affinity_eV": 2.36}, "fit": "1 cell of Pb₂ZrTiO₆(100) on 2 of Sr₂Nb₂O₇(010), with [010] along [001], in 45.3 Å² and 158 atoms; the film is strained by +0.5% and −4.4% in the plane and +2.3% along its normal", "values": {"valence_offset_eV": 1.68, "conduction_offset_eV": 0.63, "work_of_separation_J_per_m2": 0.55, "shortest_distance_across_A": 2.42, "interface_dipole_eV": -0.57, "alignment": "staggered (type II), with the lower conduction edge in Sr₂Nb₂O₇ and the higher valence edge in Pb₂ZrTiO₆"}, "standard_errors": {}, "definitions": {"valence_offset_eV": "The film's valence edge less the substrate's.", "conduction_offset_eV": "The film's conduction edge less the substrate's.", "work_of_separation_J_per_m2": "The energy to part the interface into two relaxed slabs, with the film still strained.", "shortest_distance_across_A": "The shortest distance between an atom of the substrate and one of the film.", "interface_dipole_eV": "How far joining raises the film's levels against the substrate's, from where a common vacuum level puts them."}, "search": ["the learned potential PET-MAD, with D3's dispersion, relaxed 32 placings, and has a work of separation of 0.94 J/m² for this one, against its own bare slabs", "Sr₂Nb₂O₇ ends, before relaxing and in one cell of its face, in SrO, O at 0.4 Å, Nb at 1.4 Å, O at 1.7 Å", "Pb₂ZrTiO₆ ends, before relaxing and in one cell of its face, in O₂, Pb₂ZrTiO₂ at 1.5 Å, O₄ at 2.9 Å (the cut goes through a plane of O₄, and leaves it partly filled, with O₂)", "Pb₂ZrTiO₆'s indices are on its ordered cell's axes, and its (100) is the (110) face of its parent perovskite"], "other_endings": [], "bonding": "shortest distance across 2.42 Å (O–Sr, the film's atom first); contacts within 1.17 times their covalent radii and 0.7 Å of both atoms' shortest: O–Sr 4.4 per nm² at 2.42–2.43 Å, Pb–O 2.2 per nm² at 2.47 Å", "structure": {"cell_A": [[0.0, 5.713, 0.0], [-7.922, 0.0, 0.0], [0.0, 0.0, 60.48]], "symbols": "O Sr O Nb O O O Nb Sr O O O O Sr Nb O O O Nb O Sr O O Sr O Nb O O O Nb Sr O O O O Sr Nb O O O Nb O Sr O O Sr O Nb O O O Nb Sr O O O O Sr Nb O O O Nb O Sr O O Sr O Nb O O O Nb Sr O O O O Sr Nb O O O Nb O Sr O O O Pb Pb Zr Ti O O O O O O Pb Pb Zr Ti O O O O O O Pb Pb Zr Ti O O O O O O Pb Pb Zr Ti O O O O O O Pb Pb Zr Ti O O O O O O Pb Pb Zr Ti O O O O O O Pb Pb Zr Ti O O O O", "substrate_atoms": 88, "positions_from_the_learned_potential_A": [[-3.96, 1.04, 7.16], [-1.98, 2.41, 7.85], [-3.96, 3.89, 7.54], [-3.96, 5.46, 8.44], [-1.98, 5.67, 8.82], [-3.96, 1.75, 9.84], [-3.96, 4.61, 10.39], [-3.95, 2.88, 11.3], [-1.98, 0.02, 11.45], [-1.98, 2.99, 11.53], [-3.96, 1.42, 12.64], [-3.96, 4.28, 13.06], [-1.98, 0.14, 14.15], [-1.98, 2.87, 14.23], [-3.96, 0.01, 14.4], [-3.96, 1.74, 15.32], [-3.96, 4.56, 15.82], [-1.98, 2.88, 16.88], [-3.96, 2.69, 17.18], [-3.96, 1.18, 18.19], [-1.98, 5.35, 18.35], [-0.0, 3.9, 18.59], [-1.98, 1.04, 20.43], [-3.96, 2.5, 20.68], [-1.98, 4.04, 20.83], [-1.98, 5.55, 21.85], [-3.96, 0.03, 22.15], [-1.98, 1.7, 23.2], [-1.98, 4.6, 23.7], [-1.98, 2.86, 24.62], [-0.0, 0.02, 24.8], [-3.96, 3.0, 24.87], [-1.98, 1.42, 25.97], [-1.98, 4.28, 26.38], [-7.92, 0.03, 27.56], [-3.96, 2.86, 27.56], [-1.99, 0.0, 27.72], [-1.92, 1.75, 28.62], [-2.2, 4.58, 29.16], [-0.0, 3.09, 30.17], [-1.98, 2.67, 30.5], [-1.72, 1.18, 31.45], [-3.96, 5.68, 31.32], [-2.24, 3.91, 31.88], [-7.92, 1.04, 7.16], [-5.94, 2.41, 7.85], [-7.92, 3.89, 7.54], [-7.92, 5.46, 8.44], [-5.94, 5.67, 8.82], [-7.92, 1.75, 9.84], [-7.92, 4.61, 10.39], [-7.91, 2.88, 11.3], [-5.94, 0.02, 11.45], [-5.94, 2.99, 11.53], [-7.92, 1.42, 12.64], [-7.92, 4.28, 13.06], [-5.94, 0.14, 14.15], [-5.94, 2.87, 14.23], [-7.92, 0.01, 14.4], [-7.92, 1.74, 15.32], [-7.92, 4.56, 15.82], [-5.94, 2.88, 16.88], [-7.92, 2.69, 17.18], [-7.92, 1.18, 18.19], [-5.94, 5.35, 18.35], [-3.96, 3.9, 18.59], [-5.94, 1.04, 20.43], [-7.92, 2.5, 20.68], [-5.94, 4.04, 20.83], [-5.94, 5.55, 21.85], [-7.92, 0.03, 22.15], [-5.94, 1.7, 23.2], [-5.94, 4.6, 23.7], [-5.94, 2.86, 24.62], [-3.96, 0.02, 24.8], [-7.92, 3.0, 24.87], [-5.94, 1.42, 25.97], [-5.94, 4.28, 26.38], [-3.96, 0.23, 27.43], [-7.92, 2.88, 27.5], [-5.92, 0.0, 27.72], [-6.01, 1.75, 28.62], [-5.72, 4.58, 29.16], [-3.96, 2.43, 30.2], [-5.94, 2.67, 30.49], [-6.2, 1.18, 31.45], [-7.92, 5.18, 31.49], [-5.68, 3.92, 31.87], [-7.86, 1.86, 53.32], [-3.96, 4.01, 53.2], [-5.88, 2.83, 52.26], [-2.1, 2.8, 52.29], [-7.92, 0.27, 52.25], [-3.94, 5.44, 52.11], [-2.06, 0.1, 52.39], [-5.84, 0.05, 52.29], [-3.87, 4.51, 50.55], [-3.9, 1.63, 51.07], [-7.91, 1.27, 50.56], [-7.91, 4.13, 50.81], [-1.96, 0.22, 49.23], [-6.11, 0.23, 49.27], [-3.97, 2.88, 49.32], [-0.01, 2.98, 49.38], [-5.99, 2.68, 49.34], [-1.89, 2.67, 49.29], [-7.83, 1.34, 47.94], [-7.85, 4.12, 47.87], [-3.88, 4.19, 47.77], [-3.89, 1.27, 47.85], [-6.13, 3.05, 46.41], [-2.21, 3.07, 46.41], [-0.05, 0.04, 46.41], [-4.01, 0.07, 46.41], [-2.04, 5.52, 46.4], [-5.86, 5.49, 46.4], [-3.87, 4.19, 45.03], [-3.88, 1.26, 44.96], [-7.84, 1.33, 44.87], [-7.85, 4.12, 44.94], [-2.17, 0.19, 43.51], [-6.17, 0.21, 43.5], [-4.01, 2.9, 43.5], [-0.05, 2.92, 43.5], [-6.0, 2.66, 43.5], [-1.9, 2.64, 43.5], [-7.83, 1.34, 42.13], [-7.85, 4.12, 42.05], [-3.88, 4.19, 41.96], [-3.89, 1.27, 42.04], [-6.13, 3.05, 40.6], [-2.21, 3.07, 40.6], [-0.05, 0.04, 40.6], [-4.01, 0.07, 40.6], [-2.04, 5.52, 40.59], [-5.86, 5.49, 40.59], [-3.87, 4.19, 39.22], [-3.88, 1.26, 39.15], [-7.9, 1.21, 38.95], [-7.89, 3.99, 39.31], [-2.07, 0.27, 37.86], [-5.91, 0.29, 37.84], [-3.97, 3.01, 37.56], [-0.02, 2.89, 37.72], [-5.98, 2.66, 37.85], [-1.91, 2.67, 37.76], [-7.85, 1.63, 36.12], [-7.88, 4.41, 36.65], [-3.97, 4.1, 35.9], [-3.96, 1.26, 36.39], [-5.9, 3.12, 34.16], [-2.02, 3.11, 34.15], [-7.91, 5.6, 35.13], [-3.96, 0.19, 34.94], [-2.02, 5.49, 34.78], [-5.88, 5.49, 34.74], [-3.94, 1.15, 33.45], [-7.92, 4.08, 33.66]], "relaxed_positions_A": [[-3.96, 1.04, 7.16], [-1.98, 2.41, 7.85], [-3.96, 3.89, 7.54], [-3.96, 5.46, 8.44], [-1.98, 5.67, 8.82], [-3.96, 1.75, 9.84], [-3.96, 4.61, 10.39], [-3.95, 2.88, 11.3], [-1.98, 0.02, 11.45], [-1.98, 2.99, 11.53], [-3.96, 1.42, 12.64], [-3.96, 4.28, 13.06], [-1.98, 0.14, 14.15], [-1.98, 2.87, 14.23], [-3.96, 0.01, 14.4], [-3.96, 1.74, 15.32], [-3.96, 4.56, 15.82], [-1.98, 2.88, 16.88], [-3.96, 2.69, 17.18], [-3.96, 1.18, 18.19], [-1.98, 5.35, 18.35], [0.0, 3.9, 18.59], [-1.98, 1.04, 20.43], [-3.96, 2.5, 20.68], [-1.98, 4.04, 20.83], [-1.98, 5.55, 21.85], [-3.96, 0.03, 22.15], [-1.98, 1.7, 23.2], [-1.98, 4.6, 23.7], [-1.98, 2.86, 24.62], [0.0, 0.02, 24.8], [-3.96, 3.0, 24.87], [-1.98, 1.42, 25.97], [-1.98, 4.28, 26.38], [-7.92, 0.03, 27.55], [-3.96, 2.87, 27.58], [-2.0, 0.01, 27.73], [-1.91, 1.75, 28.63], [-2.2, 4.57, 29.15], [0.0, 3.1, 30.18], [-1.98, 2.68, 30.51], [-1.72, 1.19, 31.47], [-3.96, 5.7, 31.35], [-2.24, 3.92, 31.88], [-7.92, 1.04, 7.16], [-5.94, 2.41, 7.85], [-7.92, 3.89, 7.54], [-7.92, 5.46, 8.44], [-5.94, 5.67, 8.82], [-7.92, 1.75, 9.84], [-7.92, 4.61, 10.39], [-7.91, 2.88, 11.3], [-5.94, 0.02, 11.45], [-5.94, 2.99, 11.53], [-7.92, 1.42, 12.64], [-7.92, 4.28, 13.06], [-5.94, 0.14, 14.15], [-5.94, 2.87, 14.23], [-7.92, 0.01, 14.4], [-7.92, 1.74, 15.32], [-7.92, 4.56, 15.82], [-5.94, 2.88, 16.88], [-7.92, 2.69, 17.18], [-7.92, 1.18, 18.19], [-5.94, 5.35, 18.35], [-3.96, 3.9, 18.59], [-5.94, 1.04, 20.43], [-7.92, 2.5, 20.68], [-5.94, 4.04, 20.83], [-5.94, 5.55, 21.85], [-7.92, 0.03, 22.15], [-5.94, 1.7, 23.2], [-5.94, 4.6, 23.7], [-5.94, 2.86, 24.62], [-3.96, 0.02, 24.8], [-7.92, 3.0, 24.87], [-5.94, 1.42, 25.97], [-5.94, 4.28, 26.38], [-3.96, 0.23, 27.43], [-7.92, 2.89, 27.52], [-5.92, 0.01, 27.73], [-6.01, 1.75, 28.63], [-5.72, 4.57, 29.15], [-3.96, 2.44, 30.2], [-5.94, 2.68, 30.51], [-6.2, 1.19, 31.47], [-7.92, 5.19, 31.52], [-5.68, 3.93, 31.87], [-7.86, 1.87, 53.32], [-3.96, 4.02, 53.21], [-5.88, 2.84, 52.27], [-2.1, 2.81, 52.3], [-7.92, 0.27, 52.25], [-3.94, 5.45, 52.11], [-2.06, 0.1, 52.39], [-5.84, 0.05, 52.3], [-3.87, 4.52, 50.56], [-3.9, 1.63, 51.07], [-7.91, 1.28, 50.56], [-7.91, 4.14, 50.81], [-1.96, 0.23, 49.24], [-6.11, 0.23, 49.27], [-3.97, 2.89, 49.32], [-0.01, 2.99, 49.39], [-5.99, 2.69, 49.34], [-1.89, 2.67, 49.29], [-7.83, 1.34, 47.94], [-7.85, 4.13, 47.87], [-3.88, 4.2, 47.77], [-3.89, 1.27, 47.85], [-6.13, 3.06, 46.41], [-2.21, 3.08, 46.41], [-0.05, 0.05, 46.41], [-4.01, 0.07, 46.41], [-2.04, 5.53, 46.41], [-5.86, 5.5, 46.4], [-3.87, 4.2, 45.04], [-3.88, 1.27, 44.96], [-7.84, 1.34, 44.87], [-7.85, 4.13, 44.94], [-2.17, 0.2, 43.51], [-6.17, 0.22, 43.51], [-4.01, 2.91, 43.5], [-0.05, 2.93, 43.5], [-6.0, 2.67, 43.5], [-1.9, 2.64, 43.5], [-7.83, 1.34, 42.13], [-7.85, 4.13, 42.06], [-3.88, 4.2, 41.96], [-3.89, 1.27, 42.04], [-6.13, 3.06, 40.6], [-2.21, 3.08, 40.6], [-0.05, 0.05, 40.6], [-4.01, 0.07, 40.6], [-2.04, 5.53, 40.6], [-5.86, 5.5, 40.59], [-3.87, 4.2, 39.22], [-3.88, 1.27, 39.15], [-7.9, 1.2, 38.94], [-7.89, 3.99, 39.3], [-2.07, 0.26, 37.87], [-5.92, 0.27, 37.85], [-3.97, 3.01, 37.57], [-0.01, 2.89, 37.71], [-5.98, 2.66, 37.84], [-1.91, 2.67, 37.76], [-7.86, 1.69, 36.08], [-7.88, 4.44, 36.67], [-3.97, 4.06, 35.88], [-3.96, 1.24, 36.41], [-5.91, 3.11, 34.21], [-2.01, 3.11, 34.21], [-7.92, 5.62, 35.13], [-3.96, 0.17, 34.95], [-2.03, 5.47, 34.79], [-5.88, 5.48, 34.76], [-3.95, 1.15, 33.48], [-7.92, 4.09, 33.67]], "largest_force_eV_per_A": 0.059}, "notes_on_the_results": {"warnings": ["Pb₂ZrTiO₆'s bare levels, and so the dipole, are those of its partly filled plane, and may be far from a real surface's. So may the line-up, where the crystals hardly bond.", "Alone, the slab of Pb₂ZrTiO₆ has rearranged, moving an atom of O by 3.0 Å. Its bare levels are that slab's, and the work is measured against it.", "In the joined cell, through much of the slab of Pb₂ZrTiO₆, some distances between neighbours have changed by about 0.4 Å beyond any strain, so it may no longer have the structure that is named.", "The joined cell is the search's own, and wasn't started again from the lower bare film, so it may not be the lowest. A lower one would have a higher work, and could have another line-up and dipole.", "The comparison with measurements had each search's own bare slabs and joined cell, so it doesn't test a work that is found this way.", "The comparison with measurements had no search of the whole zone, and took every spin–orbit shift from r²SCAN, so it doesn't test how the edges of Sr₂Nb₂O₇ and Pb₂ZrTiO₆ are found here."]}, "run_times": ["structure search with the learned potential PET-MAD and D3 (158 atoms): 446 s on 16 vCPUs (AMD EPYC).", "r²SCAN+rVV10 potentials and edges of a bulk crystal in our DFT code, 2 runs (10 to 22 atoms): 7 to 8 s each on 16 vCPUs (AMD EPYC).", "HSE06 band edges of a bulk crystal in our DFT code (22 atoms): 18 s on 60 vCPUs (AMD EPYC).", "HSE06 band edges of a bulk crystal in our DFT code (10 atoms): 39 s on 16 vCPUs (Intel Xeon).", "r²SCAN+rVV10 relaxation of a slab in our DFT code, 3 runs (70 to 158 atoms): 73 to 734 s each on 16 vCPUs (AMD EPYC, Intel Xeon).", "r²SCAN+rVV10 single point of a slab in our DFT code, 3 runs (70 to 158 atoms): 39 to 321 s each on 16 vCPUs (AMD EPYC, Intel Xeon).", "r²SCAN+rVV10 relaxation of the film that starts from the table's slab in our DFT code (70 atoms): 178 s on 16 vCPUs (Intel Xeon).", "r²SCAN+rVV10 single point of the film that starts from the table's slab in our DFT code (70 atoms): 68 s on 16 vCPUs (Intel Xeon).", "HSE06 band edges of Sr₂Nb₂O₇, at listed points and over the zone, in our DFT code (22 atoms): 27 s on 16 vCPUs (AMD EPYC).", "HSE06 band edges of Pb₂ZrTiO₆, at listed points and over the zone, in our DFT code (10 atoms): 21 s on 16 vCPUs (AMD EPYC).", "HSE06 band edges of Pb₂ZrTiO₆ over the zone, without and with spin–orbit coupling, each started from r²SCAN, in our DFT code (10 atoms): 351 s on 16 vCPUs (Intel Xeon)."]}